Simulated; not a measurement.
{"formula": "KBe4SbO7", "space_group": "P6_3mc", "property": "Bader charges", "method": {"name": "r²SCAN, with Bader's analysis of the density", "program": "our DFT code", "known_error": "In our tests on over 100 crystals, our DFT code's and VASP's mean charges of an element differed by 0.01 e in the median, and by about 0.3 e at most, in perchlorates, where our DFT code's match a calculation with all the electrons."}, "notes": ["Sites are numbered by element in the order of the structure's list, and are given only where an element's atoms differ by 0.05 e or more.", "A Bader charge is not an oxidation state: in a salt it's usually smaller, and in an alloy it also counts how the atoms share the space.", "Our own script averages the atoms' charges, and gives any maximum of the density on a bond between two like atoms of a non-metal or metalloid to those atoms.", "The values leave out spin–orbit coupling.", "The remaining notes are on the crystal's structure and ground state.", "The gap in r²SCAN is typically 20 to 30% too narrow, by our tests."], "structure": {"cell": {"a": 5.479, "c": 8.936}, "sites": [["K", "2b", "1/3", "2/3", 0], ["Be", "2a", 0, 0, 0.0639], ["Be", "6c", 0.1659, 0.8341, 0.3119], ["Sb", "2b", "1/3", "2/3", 0.6248], ["O", "2a", 0, 0, 0.25], ["O", "6c", 0.1616, 0.8384, 0.4967], ["O", "6c", 0.4956, 0.5044, 0.2535]], "relaxed_in": "r²SCAN", "starting_structure": "a guess, made by putting other elements into another crystal's structure, and relaxing or resizing it with learned potentials"}, "values": {"mean_charges_e": {"K": 0.82, "Be": 1.76, "Sb": 3.11, "O": -1.57}, "charges_of_unlike_sites_e": {"O1": -1.76, "O2": -1.53, "O3": -1.54}, "mean_basin_volumes_Å3": {"K": 14.2, "Be": 1.4, "Sb": 8.7, "O": 12.5}}, "ground_state": {"method": "r²SCAN", "program": "our DFT code", "energy_above_hull_meV_per_atom": 0, "magnetic_order": "none"}, "run_times": {"this_property": ["Our DFT code, r²SCAN single point with Bader charges (26 atoms, 245 k-points): 37 s on 4 vCPUs (Intel Xeon)."]}}